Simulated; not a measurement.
{"property": "how strain changes a point defect's energies", "host": "zinc-blende ZnSe", "formula": "ZnSe", "defect": "N on a site of Se paired with a vacancy of Se", "symbol": "N_Se–v_Se", "method": "Plane-wave PAW DFT, in a supercell of 256 sites with one k-point away from Γ, Gaussian smearing of 0.01 eV and no symmetry, at 0 K and without vibrations, dispersion or spin–orbit coupling. Each charge starts from its own lowest site, structure and spin, which a search of many sites, rebonded shapes and random moves had found in r²SCAN and HSE06, without strain and with an older build. Other low shapes or spins were tried again here, and any that came lower was taken. HSE06 relaxed the atoms to 0.005 eV/Å without strain, and to 0.01 at each strain of the series. DD-r²SCAN and r²SCAN each moved the atoms again, without strain. Each method has its own lattice and elastic constants, and its cutoff's middle is 510 eV in HSE06, 570 eV in DD-r²SCAN and 570 eV in r²SCAN. DD-r²SCAN is a dielectric-dependent global hybrid on r²SCAN, whose 15.6% of exact exchange is the inverse of r²SCAN's optical permittivity. G₀W₀ gives only the slope of the host's gap, on r²SCAN's orbitals and lattice and among 6×6×6 k-points. Each relaxed cell was searched for lower electronic states. A strained one starts from the unstrained structure and magnetic order, so another form may come lower under strain. Dipoles come from the stress less the perfect supercell's, averaged over the defect's own symmetry. Charged formation energies have Kumagai and Oba's correction, with r²SCAN's static permittivity and its slope in the strain. Their dipoles take the band edge's own slope, in place of the program's estimated offset.", "known_error": "Against measurements, and as a share of their mean size, HSE06 missed the volumes of 12 dopants in Si, Ge, GaAs and diamond by 20% on average, the pressure shifts of 16 levels in Si, Ge, GaAs and InP by 19%, and the traceless dipoles of 6 defects in Si and diamond by 26%, with every clear sign right. Most of those levels' shifts are largely the band's own. No other host was checked, and so no oxide or nitride.", "definitions": "Strain and stress are positive in tension. The conventional cell's a lies along x and its b in the plane of x and y, and tensors are listed as xx, yy, zz, yz, xz and xy. The elastic dipole is minus the formation energy's slope in the strain, with the atoms' chemical potentials fixed. The relaxation volume is that energy's slope in the pressure, where 1 Å³ is 6.24 meV/GPa. It's the crystal's change of volume at a fixed number of sites. An atom's listed neighbours are only its nearest, and may leave out bonds that are over about a tenth longer. So these volumes and the series leave out the new site that a vacancy's atom may take elsewhere, which its formation volume and enthalpy would include. A charged defect's values depend on where its electrons go, and have the Fermi level tied to the valence band's top unless they name the conduction band. Where a strain splits either edge, dipoles and slopes take its mean, while the series takes the highest valence state and the lowest conduction one. Under biaxial strain the crystal is a film on the named plane with a free face, and under uniaxial stress a bar along the named direction with free sides, both by linear elasticity. Slopes are for the printed orientation under each equivalent plane or direction. The series takes at each sign the one that lowers the energy most, as if the defect could turn. Each charge is oriented and turned by itself, so the difference of two charges' printed slopes needn't be a level's.", "notes": [], "host_crystal": {"space_group": "F-43m", "a_b_c_Å": {"HSE06": [5.701, 5.701, 5.701], "DD-r²SCAN": [5.664, 5.664, 5.664], "r²SCAN": [5.667, 5.667, 5.667]}, "volume_per_atom_Å3": {"HSE06": 23.16, "DD-r²SCAN": 22.71, "r²SCAN": 22.74}, "bulk_modulus_GPa": {"HSE06": 62, "DD-r²SCAN": 67, "r²SCAN": 65}, "elastic_constants_in_HSE06_GPa": {"C11": 87, "C12": 50, "C44": 40}, "band_gap_eV": {"HSE06": 2.34, "DD-r²SCAN": 2.82, "r²SCAN": 1.88}, "gap_under_pressure_meV_per_GPa": {"HSE06": 72.2, "DD-r²SCAN": 69.9, "r²SCAN": 65.7, "G₀W₀": 77.5}, "dipole_to_add_per_unit_charge_for_the_conduction_band_in_HSE06_eV": [4.5, 4.5, 4.5, 0.0, 0.0, 0.0]}, "states": [{"charge": 1, "net_spin_μB": 0, "structure_in_HSE06": {"point_group_within_0.04_Å": "m", "in_words": "One N has 4 Zn at 1.91 to 2.00 Å, and lies on a site of Se, which in the perfect crystal has 4 neighbours at a mean 2.47 Å. A site of Se, which in the perfect crystal has 4 neighbours at a mean 2.47 Å, is empty, with 4 Zn at 3.07 to 3.20 Å from its middle. The host's other largest moves are Zn by 0.83 Å, Zn by 0.61 Å, Zn by 0.60 Å and Zn by 0.60 Å.", "nearest_atoms_Å": ["N 0.02 1.47 -1.47", "Zn 1.42 0.55 -0.55", "Zn -1.09 2.60 -0.30", "Zn -1.09 0.30 -2.60", "Zn 1.12 2.65 -2.65", "Zn -1.80 -3.22 -0.32", "Zn -1.80 0.32 3.22", "Zn 1.76 -3.25 3.25"]}, "Bader_charges_and_volumes_in_HSE06": "N -1.49 e and 16.8 Å³; the perfect host's Se -0.86 e and 31.6 Å³; the perfect host's Zn +0.86 e and 14.7 Å³", "elastic_dipole_eV": {"HSE06": [-4.7, -3.0, -3.0, -1.6, -0.1, 0.1], "DD-r²SCAN": [-5.0, -3.3, -3.3, -1.6, -0.1, 0.1], "r²SCAN": [-4.8, -3.1, -3.1, -1.5, -0.1, 0.1]}, "relaxation_volume_Å3": {"HSE06": -9.2, "DD-r²SCAN": -9.2, "r²SCAN": -9.1}, "relaxation_volume_with_the_Fermi_level_at_the_conduction_band_Å3": {"HSE06": 2.3, "DD-r²SCAN": 2.0, "r²SCAN": 1.4}, "slopes_of_the_formation_energy": {"meV_per_%_of_biaxial_strain": {"(0 0 1), (0 1 0)": {"HSE06": 42, "DD-r²SCAN": 45, "r²SCAN": 43}, "(1 0 0)": {"HSE06": 7, "DD-r²SCAN": 6, "r²SCAN": 6}}, "meV_per_%_of_strain_under_uniaxial_stress": {"[1 1 0], [1 0 -1]": {"HSE06": 20, "DD-r²SCAN": 21, "r²SCAN": 21}, "[1 -1 0], [1 0 1]": {"HSE06": 22, "DD-r²SCAN": 24, "r²SCAN": 23}, "[0 1 1]": {"HSE06": 19, "DD-r²SCAN": 19, "r²SCAN": 18}, "[0 1 -1]": {"HSE06": -12, "DD-r²SCAN": -13, "r²SCAN": -12}}}}, {"charge": -1, "net_spin_μB": 0, "structure_in_HSE06": {"point_group_within_0.04_Å": "m", "in_words": "One N has 4 Zn at 1.92 to 1.98 Å, and lies on a site of Se, which in the perfect crystal has 4 neighbours at a mean 2.47 Å. A site of Se, which in the perfect crystal has 4 neighbours at a mean 2.47 Å, is empty, with 3 Zn at 1.82 to 1.95 Å and 1 Zn at 3.13 Å from its middle. The host's other largest moves are Zn by 0.78 Å, Zn by 0.69 Å, Zn by 0.55 Å and Zn by 0.55 Å.", "nearest_atoms_Å": ["N 1.46 0.01 -1.46", "Zn -2.59 0.86 2.59", "Zn 0.52 1.40 -0.52", "Zn -0.47 -1.20 2.64", "Zn -2.64 -1.20 0.47", "Zn 2.53 -1.13 -0.25", "Zn 0.25 -1.13 -2.53", "Zn 2.63 1.10 -2.63"]}, "Bader_charges_and_volumes_in_HSE06": "N -1.49 e and 16.5 Å³", "elastic_dipole_eV": {"HSE06": [-19.7, -21.8, -19.7, -2.7, -3.7, 2.7], "DD-r²SCAN": [-21.2, -23.4, -21.2, -2.8, -3.8, 2.8], "r²SCAN": [-21.2, -23.2, -21.2, -2.8, -3.8, 2.8]}, "relaxation_volume_Å3": {"HSE06": -52.5, "DD-r²SCAN": -52.6, "r²SCAN": -53.6}, "relaxation_volume_with_the_Fermi_level_at_the_conduction_band_Å3": {"HSE06": -64.1, "DD-r²SCAN": -63.8, "r²SCAN": -64.1}, "slopes_of_the_formation_energy": {"meV_per_%_of_biaxial_strain": {"(0 0 1), (1 0 0)": {"HSE06": 188, "DD-r²SCAN": 196, "r²SCAN": 195}, "(0 1 0)": {"HSE06": 144, "DD-r²SCAN": 150, "r²SCAN": 151}}, "meV_per_%_of_strain_under_uniaxial_stress": {"[1 1 0], [0 1 -1]": {"HSE06": 67, "DD-r²SCAN": 72, "r²SCAN": 71}, "[1 -1 0], [0 1 1]": {"HSE06": 122, "DD-r²SCAN": 127, "r²SCAN": 126}, "[1 0 -1]": {"HSE06": 35, "DD-r²SCAN": 38, "r²SCAN": 38}, "[1 0 1]": {"HSE06": 109, "DD-r²SCAN": 114, "r²SCAN": 114}}}}], "levels": [{"transition": "(+1/-1)", "above_the_valence_band_eV": {"HSE06": 1.85, "DD-r²SCAN": 1.89, "r²SCAN": 1.32}, "growth_of_its_distance_from_the_valence_band_meV_per_GPa": {"HSE06": -135, "DD-r²SCAN": -135, "r²SCAN": -139}, "growth_of_its_distance_from_the_conduction_band_meV_per_GPa": {"HSE06": 207, "DD-r²SCAN": 205, "r²SCAN": 205}}], "agreement_of_the_methods": "Each of the defect's volumes and slopes has 3 methods. Of the 17 that aren't close to zero, they agree on every sign, and their range is a median 4% of the largest size. They agree on the order of the charges' volumes.", "series_in_HSE06": {"hydrostatic_pressure": {"volume_change_%": [-1.5, 0.0, 1.5], "pressure_GPa": [0.97, 0.0, -0.9], "band_gap_eV": [2.406, 2.338, 2.271], "charge_+1": {"change_in_formation_energy_meV": [-59, 0, 49], "the_same_at_the_conduction_band_meV": [9, 0, -18], "mean_distance_from_N_to_its_4_nearest_Zn_Å": [1.956, 1.963, 1.969], "mean_distance_from_an_empty_site_of_Se_to_its_neighbours_Å": [3.075, 3.106, 3.136]}, "charge_-1": {"change_in_formation_energy_meV": [-319, 0, 293], "mean_distance_from_N_to_its_4_nearest_Zn_Å": [1.957, 1.963, 1.97], "mean_distance_from_an_empty_site_of_Se_to_its_neighbours_Å": [2.177, 2.211, 2.246]}, "(+1/-1)_above_the_valence_band_eV": [1.72, 1.85, 1.972]}, "biaxial_strain_on_(0 0 1)_unless_another_is_named": {"strain_%": [-2.0, -1.0, 0.0, 1.0, 2.0], "stress_GPa": [-1.69, -0.82, 0.0, 0.77, 1.49], "volume_change_per_unit_strain": 0.85, "band_gap_eV": [2.35, 2.347, 2.338, 2.248, 2.16], "rise_of_the_valence_top_beyond_its_mean_slope_meV": [60, 28, 0, 51, 98], "what_spin–orbit_coupling_would_add_to_that_rise_meV": [1, 0, 0, -23, -39], "charge_+1": {"plane": ["(0 0 1)", "(0 0 1)", null, "(1 0 0)", "(1 0 0)"], "change_in_formation_energy_meV": [-55, -21, 0, 52, 88], "the_same_at_the_conduction_band_meV": [-43, -12, 0, -38, -90], "mean_distance_from_N_to_its_4_nearest_Zn_Å": [1.954, 1.959, 1.963, 1.966, 1.969], "mean_distance_from_an_empty_site_of_Se_to_its_neighbours_Å": [3.072, 3.09, 3.106, 3.125, 3.144]}, "charge_-1": {"plane": ["(0 0 1)", "(0 0 1)", null, "(0 1 0)", "(0 1 0)"], "change_in_formation_energy_meV": [-465, -224, 0, 86, 162], "mean_distance_from_N_to_its_4_nearest_Zn_Å": [1.955, 1.959, 1.963, 1.966, 1.969], "mean_distance_from_an_empty_site_of_Se_to_its_neighbours_Å": [2.18, 2.194, 2.211, 2.237, 2.265]}, "(+1/-1)_above_the_valence_band_eV": [1.645, 1.749, 1.85, 1.867, 1.887]}, "uniaxial_stress_along_[1 1 0]_unless_another_is_named": {"strain_%": [-1.0, 0.0, 1.0], "stress_GPa": [-0.81, 0.0, 0.78], "volume_change_per_unit_strain": 0.43, "band_gap_eV": [2.311, 2.338, 2.292], "rise_of_the_valence_top_beyond_its_mean_slope_meV": [45, 0, 26], "what_spin–orbit_coupling_would_add_to_that_rise_meV": [-19, 0, -5], "charge_+1": {"direction": ["[1 -1 0]", null, "[0 1 -1]"], "change_in_formation_energy_meV": [19, 0, 10], "the_same_at_the_conduction_band_meV": [-8, 0, -36], "mean_distance_from_N_to_its_4_nearest_Zn_Å": [1.961, 1.963, 1.964], "mean_distance_from_an_empty_site_of_Se_to_its_neighbours_Å": [3.097, 3.106, 3.117]}, "charge_-1": {"direction": ["[1 -1 0]", null, "[1 0 -1]"], "change_in_formation_energy_meV": [-170, 0, 7], "mean_distance_from_N_to_its_4_nearest_Zn_Å": [1.961, 1.963, 1.964], "mean_distance_from_an_empty_site_of_Se_to_its_neighbours_Å": [2.206, 2.211, 2.226]}, "(+1/-1)_above_the_valence_band_eV": [1.756, 1.85, 1.848]}}, "run_times": ["r²SCAN relaxation and search for lower states of the perfect supercell, in the DFT code (256 atoms): 510 s on 32 vCPUs (Intel Xeon).", "r²SCAN relaxation, in the DFT code, 5 runs (255 atoms): 260 to 1,072 s each on 32 vCPUs (AMD EPYC 9755, AMD EPYC 9845).", "HSE06 relaxation and search for lower states of the perfect supercell, in the DFT code (256 atoms): 128 s on one H200.", "HSE06 relaxation and search for lower states, in the DFT code, 2 runs (255 atoms): 140 to 143 s each on one H100.", "HSE06 relaxations and searches for lower states under strain of the perfect supercell, in the DFT code, 6 runs (256 atoms): 233 to 467 s each on one H200.", "HSE06 relaxations and searches for lower states under strain of the perfect supercell, in the DFT code (256 atoms): 254 s on one H100.", "HSE06 relaxations and searches for lower states under strain, in the DFT code, 2 runs (255 atoms): 1,035 to 1,054 s each on one H100.", "DD-r²SCAN relaxation and search for lower states of the perfect supercell, in the DFT code (256 atoms): 177 s on one H200.", "DD-r²SCAN relaxation and search for lower states, in the DFT code, 2 runs (255 atoms): 190 to 197 s each on one H100.", "r²SCAN relaxation and search for lower states, in the DFT code, 2 runs (255 atoms): 851 to 912 s each on 32 vCPUs (AMD EPYC 9755)."]}